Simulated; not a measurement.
{"material": "P4₂/mnm TaO₂(100) on Pbcn MgNb₂O₆(100)", "family": "metals on semiconductors and insulators", "design": {"substrate": "MgNb2O6", "film": "TaO2", "fit": 1}, "method": "One abrupt interface between two stoichiometric slabs in vacuum, at 0 K, with the film strained to the substrate. Indices are on the axes of each space group's standard setting. Each crystal was relaxed beforehand in r²SCAN+rVV10 in VASP. The learned potential PET-MAD ranked its faces and endings, and with D3 chose the arrangement, and but for magnetic metals and some other magnets set the film's thinning and inner displacements and each slab's far face, which DFT holds as they are. r²SCAN+rVV10 in our DFT code (PAW, 480 eV, dipole correction) relaxed up to 6 Å on each side of the interface, and the same atoms of each slab alone, for up to three pairs of endings. The values are those of the pair with the highest work of separation less the cost of its two cuts, which is the potential's less what the bare slabs gain in DFT. Band edges are those of the unstrained bulk crystals in HSE06, plus any spin–orbit shift from r²SCAN in VASP, lined up by the atoms' potentials in each slab's middle, and followed to the interface along any field there.", "check_against_measurements": {"summary": "The barriers were compared with published measurements on 249 pairs, whatever face was measured and with a pair's two barriers related by its measured gap, and were 0.45 eV off for electrons and 0.53 for holes (root mean square), with the largest misses on wide gaps. Their differences between two substrates under one metal beat predicting none, though for electrons only narrowly without the gaps of over 5 eV, but those between two metals on one substrate didn't: they were 0.44 eV off against 0.38, though 70% of those measured at 0.2 eV or more had the right sign. The works were compared with those of 62 pairs, mostly from liquid drops on ceramics or glass and then raised by 28% (the median by which the solid metals' calculated surface energies exceed their liquids' measured surface tensions), and were 0.76 J/m² too high on average, most of all on nitrides, SiC and diamond, and their differences were worse than predicting none (1.04 against 0.54 J/m²). The dipole is unchecked. Where two metals' barriers were calculated to differ by 0.65 eV or more, the measured difference was typically a third of that, so a ranking of metals is the calculation's, and may not hold in real contacts. The 25 electron barriers that were calculated at 0.6 eV or less, with 1.5 eV or more for holes, were 0.5 eV too low on average. About a fifth of the library was added after this comparison: most of its magnets, ordered alloys and semimetals, every crystal of over 24 atoms, and those with Pr, Nd or a noble gas. Eleven electron barriers with those metals, seven of them Cr's, were then 0.77 eV off, or 0.43 without Cr on BN, which was 2.2 eV too low. Three more were stopped unfinished.", "properties": {"electron barrier": {"bar": "missed, with an error in a change of substrate of 0.63 eV, against a bar of 0.40 and 1.31 for predicting no change", "least_change_taken_as_resolved": "0.65 eV"}, "hole barrier": {"bar": "missed, with an error in a change of substrate of 0.80 eV, against a bar of 0.40 and 1.71 for predicting no change", "least_change_taken_as_resolved": "0.8 eV"}}, "failed": {"a barrier's change between two metals on one substrate": "an error of 0.44 eV, against a bar of 0.40 and 0.38 for predicting no change", "work of separation": "an error in a change of 1.04 J/m², against a bar of 0.45 and 0.54 for predicting no change"}}, "known_limit": "Against measurements of liquid metals on crystals with a gap, this method's works of separation did worse than predicting no change. They are those of ideal, clean faces, and can be many times the measured ones, above all on diamond, SiC and nitrides.", "warnings": ["Only those faces of MgNb₂O₆ that have small cells were tried, so it may have one of lower energy.", "Nothing tests how far the two crystals would react in time, or whether this interface could be grown. Other faces, endings or oxygen contents can give very different values."], "caution": "Some of these results are doubtful; see the notes after them.", "substrate": {"formula": "MgNb2O6", "space_group": "Pbcn", "lattice_lengths_A": [14.157, 5.684, 5.014], "face": "(100)", "cells_in_the_ending": 1, "outer_planes_before_relaxing": "Mg, O₄ at 1.2 Å, Nb₂ at 2.3 Å (the cut goes through a plane of Mg₂, and leaves it partly filled, with Mg)", "on_the_relaxed_bare_face": "each element's outermost atom lies at a depth of 0.0 Å for Mg, 0.4 Å for O and 1.5 Å for Nb", "hse06_gap_eV": 5.18, "r2scan_rvv10_gap_without_spin_orbit_coupling_eV": 4.09, "spin_orbit_coupling_included": true, "bare_ionisation_energy_eV": 6.73, "bare_electron_affinity_eV": 1.55}, "film": {"formula": "TaO2", "space_group": "P4_2/mnm", "lattice_lengths_A": [4.948, 4.948, 2.853], "face": "(100)", "cells_in_the_ending": 1, "outer_planes_before_relaxing": "O, Ta at 1.1 Å, O at 2.1 Å, O at 2.5 Å", "on_the_relaxed_bare_face": "each element's outermost atom lies at a depth of 0.0 Å for O and 1.3 Å for Ta", "note": "The lattice lengths are the unstrained crystal's, and the bare levels the strained film's.", "bare_work_function_eV": 4.75}, "fit": "2 cells of TaO₂(100) on 1 of MgNb₂O₆(100), with [010] along [001], in 28.5 Å² and 84 atoms; the film is strained by +1.3% and −0.4% in the plane and −0.7% along its normal", "values": {"electron_barrier_eV": 0.67, "hole_barrier_eV": 4.51, "work_of_separation_J_per_m2": 1.06, "shortest_distance_across_A": 2.03, "interface_dipole_eV": 2.53}, "standard_errors": {}, "definitions": {"electron_barrier_eV": "The substrate's conduction edge less the Fermi level.", "hole_barrier_eV": "The Fermi level less the substrate's valence edge.", "work_of_separation_J_per_m2": "The energy to part the interface into two relaxed slabs, with the film still strained.", "shortest_distance_across_A": "The shortest distance between an atom of the substrate and one of the film.", "interface_dipole_eV": "How far joining raises the film's levels against the substrate's, from where a common vacuum level puts them."}, "search": ["the learned potential PET-MAD, with D3's dispersion, relaxed 32 placings, and has a work of separation of 1.25 J/m² for this one", "MgNb₂O₆ ends, before relaxing and in one cell of its face, in Mg, O₄ at 1.2 Å, Nb₂ at 2.3 Å (the cut goes through a plane of Mg₂, and leaves it partly filled, with Mg)", "TaO₂ ends, before relaxing and in one cell of its face, in O, Ta at 1.1 Å, O at 2.1 Å, O at 2.5 Å"], "other_endings": [], "bonding": "shortest distance across 2.03 Å (Ta–O, the film's atom first); contacts within 1.17 times their covalent radii and 0.7 Å of both atoms' shortest: Ta–O 10.5 per nm² at 2.03–2.31 Å, O–Mg 7.0 per nm² at 2.12–2.13 Å", "structure": {"cell_A": [[5.014, 0.0, 0.0], [0.0, 5.684, 0.0], [0.0, 0.0, 46.08]], "symbols": "Mg O O O O Nb Nb O O O O Nb Nb O O O O Mg Mg O O O O Nb Nb O O O O Nb Nb O O O O Mg Mg O O O O Nb Nb O O O O Nb Nb O O O O Mg O Ta O O Ta O O Ta O O Ta O O Ta O O Ta O O Ta O O Ta O O Ta O O Ta O", "substrate_atoms": 54, "positions_from_the_learned_potential_A": [[4.0, 4.14, 6.68], [3.19, 2.43, 7.02], [0.67, 3.43, 7.19], [0.05, 0.31, 7.24], [2.66, 5.32, 7.3], [3.71, 1.19, 8.18], [1.22, 4.66, 8.36], [2.06, 0.81, 9.42], [4.57, 4.96, 9.5], [4.62, 2.15, 9.64], [2.13, 3.56, 9.68], [1.23, 1.8, 10.87], [3.75, 3.89, 10.88], [2.87, 2.24, 11.78], [0.36, 3.44, 11.78], [0.44, 0.64, 12.01], [2.95, 5.04, 12.01], [3.76, 0.94, 13.13], [1.25, 4.75, 13.13], [4.57, 5.04, 14.25], [2.07, 0.64, 14.25], [2.15, 3.44, 14.47], [4.65, 2.24, 14.47], [3.77, 3.89, 15.38], [1.26, 1.79, 15.38], [0.4, 3.54, 16.58], [2.91, 2.14, 16.58], [2.91, 4.98, 16.75], [0.4, 0.7, 16.75], [1.26, 4.64, 17.95], [3.77, 1.05, 17.95], [4.65, 5.08, 18.86], [2.15, 0.6, 18.86], [2.07, 3.49, 19.08], [4.57, 2.2, 19.08], [1.25, 1.9, 20.21], [3.76, 3.78, 20.21], [2.95, 2.2, 21.33], [0.44, 3.49, 21.33], [0.36, 0.6, 21.55], [2.87, 5.08, 21.55], [3.75, 1.05, 22.44], [1.23, 4.65, 22.42], [2.04, 0.73, 23.63], [4.65, 5.01, 23.69], [4.6, 2.14, 23.88], [1.99, 3.44, 23.85], [1.25, 1.79, 24.98], [3.68, 3.93, 24.94], [2.88, 2.26, 25.96], [0.13, 3.48, 26.26], [0.32, 0.95, 26.46], [2.7, 5.16, 25.72], [1.41, 4.96, 27.19], [3.71, 0.71, 39.4], [3.34, 4.97, 38.13], [2.09, 0.71, 37.37], [4.74, 4.97, 36.84], [0.84, 0.7, 35.75], [1.99, 4.96, 34.77], [4.45, 0.71, 34.38], [3.37, 4.97, 33.31], [2.12, 0.66, 32.45], [4.45, 4.97, 31.32], [0.94, 0.87, 30.91], [2.02, 4.98, 30.12], [4.99, 0.78, 29.06], [3.69, 4.97, 29.27], [2.87, 0.6, 27.99], [3.71, 3.55, 39.4], [3.34, 2.13, 38.13], [2.09, 3.55, 37.37], [4.74, 2.12, 36.84], [0.84, 3.54, 35.75], [1.99, 2.12, 34.77], [4.45, 3.55, 34.38], [3.37, 2.13, 33.31], [2.12, 3.59, 32.44], [4.63, 2.14, 31.79], [0.94, 3.39, 30.9], [2.24, 2.13, 30.1], [5.01, 3.47, 29.02], [4.05, 2.11, 27.68], [2.86, 3.7, 27.99]], "relaxed_positions_A": [[4.0, 4.14, 6.68], [3.19, 2.43, 7.02], [0.67, 3.43, 7.19], [0.05, 0.31, 7.24], [2.66, 5.32, 7.3], [3.71, 1.19, 8.18], [1.22, 4.66, 8.36], [2.06, 0.81, 9.42], [4.57, 4.96, 9.5], [4.62, 2.15, 9.64], [2.13, 3.56, 9.68], [1.23, 1.8, 10.87], [3.75, 3.89, 10.88], [2.87, 2.24, 11.78], [0.36, 3.44, 11.78], [0.44, 0.64, 12.01], [2.95, 5.04, 12.01], [3.76, 0.94, 13.13], [1.25, 4.75, 13.13], [4.57, 5.04, 14.25], [2.07, 0.64, 14.25], [2.15, 3.44, 14.47], [4.65, 2.24, 14.47], [3.77, 3.89, 15.38], [1.26, 1.79, 15.38], [0.4, 3.54, 16.58], [2.91, 2.14, 16.58], [2.91, 4.98, 16.75], [0.4, 0.7, 16.75], [1.26, 4.64, 17.95], [3.77, 1.05, 17.95], [4.65, 5.08, 18.86], [2.15, 0.6, 18.86], [2.07, 3.49, 19.08], [4.57, 2.2, 19.08], [1.25, 1.9, 20.21], [3.76, 3.78, 20.21], [2.95, 2.2, 21.33], [0.44, 3.49, 21.33], [0.36, 0.6, 21.55], [2.87, 5.08, 21.55], [3.74, 1.04, 22.46], [1.22, 4.66, 22.45], [2.05, 0.74, 23.65], [4.65, 4.99, 23.7], [4.54, 2.09, 23.9], [1.93, 3.45, 23.87], [1.25, 1.83, 25.0], [3.68, 3.89, 24.96], [2.94, 2.21, 26.01], [0.14, 3.51, 26.28], [0.35, 1.0, 26.53], [2.71, 5.12, 25.75], [1.4, 4.96, 27.18], [3.75, 0.67, 39.47], [3.39, 4.94, 38.2], [2.14, 0.67, 37.44], [4.78, 4.93, 36.91], [0.89, 0.66, 35.82], [2.04, 4.93, 34.84], [4.5, 0.67, 34.45], [3.42, 4.93, 33.38], [2.14, 0.61, 32.5], [4.48, 4.92, 31.34], [0.98, 0.82, 30.99], [2.02, 4.94, 30.16], [4.99, 0.73, 29.14], [3.67, 4.93, 29.29], [2.87, 0.57, 28.02], [3.75, 3.51, 39.47], [3.39, 2.09, 38.2], [2.14, 3.51, 37.44], [4.78, 2.09, 36.91], [0.89, 3.51, 35.82], [2.04, 2.08, 34.84], [4.5, 3.51, 34.45], [3.42, 2.09, 33.38], [2.14, 3.58, 32.5], [4.61, 2.1, 31.78], [0.98, 3.36, 30.98], [2.22, 2.09, 30.1], [5.01, 3.45, 29.09], [4.05, 2.07, 27.71], [2.88, 3.69, 28.01]], "largest_force_eV_per_A": 0.067}, "notes_on_the_results": {"warnings": ["MgNb₂O₆'s bare levels, and so the dipole, are those of its partly filled plane, and may be far from a real surface's. So may the line-up, where the crystals hardly bond."]}, "run_times": ["structure search with the learned potential PET-MAD and D3 (84 atoms): 290 s on 16 vCPUs (AMD EPYC).", "r²SCAN+rVV10 potentials and edges of a bulk crystal in our DFT code (36 atoms): 7 s on 16 vCPUs (AMD EPYC).", "HSE06 band edges of a bulk crystal in our DFT code (36 atoms): 15 s on 60 vCPUs (AMD EPYC).", "r²SCAN+rVV10 relaxation of a slab in our DFT code, 3 runs (30 to 84 atoms): 59 to 262 s each on 16 vCPUs (AMD EPYC).", "r²SCAN+rVV10 single point of a slab in our DFT code, 3 runs (30 to 84 atoms): 21 to 131 s each on 16 vCPUs (AMD EPYC)."]}